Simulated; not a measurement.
{"material": "amorphous Ge₂₁Si₁₅Te₆₄", "family": "chalcogenide glasses", "design": {"Ge": 21, "As": 0, "Sb": 0, "Si": 15, "Ga": 0, "chalcogens": {"Te": 100}}, "nominal_atomic_percent": {"Ge": 21, "Si": 15, "Te": 64.0}, "method": "One small cell of this glass, which a learned potential quenched from the melt. r²SCAN-D3 in the DFT code relaxed the atoms without spin, in a cell whose volume the potential had set, and HSE06 was run on the result. A gap lies between a cell's highest filled and lowest empty levels at Γ. The gap without tail states leaves about four orbitals per hundred atoms out of each band. The formation energy is from the elements' crystals, with no correction. The quench is many orders of magnitude faster than any real melt's, and the glass has no hydrogen or pores, so a deposited film may be denser or lighter. This composition may crystallise or unmix when it is really melted. In tests r²SCAN-D3 lowered the potential's resting cells by 20 to 75 meV/atom, so the potential's structures are approximate.", "check_against_measurements": "None of these values has been checked against measurements.", "atoms_in_the_cell": {"Ge": 17, "Si": 12, "Te": 52}, "shows_crystalline_order": false, "formation_energy_ev_per_atom": 0.033, "r2scan_gap_ev": 0.399, "r2scan_gap_without_tail_states_ev": 1.033, "hse06_gap_ev": 0.654, "hse06_gap_without_tail_states_ev": 1.402, "relaxation": {"converged": true, "steps": 13, "energy_change_ev": -2.079, "largest_force_left_ev_per_angstrom": 0.025}, "structure_from_the_learned_potential": {"cubic_cell_side_angstrom": 14.15, "positions_angstrom": {"Ge": [[3.428, 7.693, 6.45], [10.969, 1.479, 3.554], [5.424, 2.043, 0.856], [8.968, 12.479, 10.13], [1.376, 1.781, 1.954], [7.738, 11.375, 8.225], [12.295, 0.279, 9.408], [5.557, 8.986, 6.044], [13.722, 8.669, 0.847], [4.179, 6.766, 2.696], [2.216, 2.112, 9.056], [6.901, 10.261, 13.17], [13.331, 7.234, 6.081], [9.57, 5.466, 11.34], [3.388, 10.963, 12.019], [0.44, 7.508, 8.199], [10.632, 1.894, 10.214]], "Si": [[8.136, 2.062, 12.065], [13.316, 6.655, 11.653], [3.433, 10.162, 0.162], [6.95, 2.076, 2.776], [1.612, 5.576, 9.02], [3.725, 0.276, 3.874], [12.019, 5.492, 3.643], [1.567, 13.211, 10.343], [5.434, 11.364, 5.604], [5.052, 4.524, 7.71], [6.56, 5.443, 4.86], [10.194, 8.215, 13.111]], "Te": [[8.904, 11.901, 12.697], [12.523, 13.522, 3.275], [4.209, 7.759, 0.117], [3.711, 13.529, 11.633], [14.031, 0.636, 11.336], [6.572, 7.814, 3.872], [8.905, 0.601, 2.147], [12.115, 3.459, 2.21], [6.632, 0.493, 13.283], [10.28, 7.148, 2.839], [12.885, 0.945, 6.963], [3.31, 11.989, 4.421], [7.484, 5.07, 7.183], [5.513, 11.331, 1.009], [4.198, 4.047, 13.866], [11.891, 9.412, 6.124], [4.876, 2.231, 8.658], [11.444, 11.992, 9.436], [7.52, 11.606, 4.177], [10.712, 4.306, 9.296], [5.446, 12.547, 7.81], [1.296, 3.858, 7.224], [1.045, 7.681, 12.963], [9.218, 12.278, 6.22], [1.851, 4.262, 1.183], [1.808, 13.815, 7.915], [8.071, 8.252, 0.321], [5.876, 1.156, 4.873], [7.936, 4.39, 3.012], [11.45, 5.93, 13.323], [11.42, 9.634, 3.419], [7.242, 4.404, 12.043], [0.436, 4.56, 11.016], [4.147, 4.728, 5.284], [11.645, 5.228, 6.098], [3.493, 0.26, 1.301], [8.198, 0.959, 9.66], [9.178, 8.028, 10.782], [11.805, 10.062, 13.577], [1.009, 10.829, 10.909], [10.53, 1.962, 12.813], [4.073, 6.17, 9.403], [0.165, 6.588, 3.705], [1.674, 1.551, 4.556], [1.281, 10.782, 1.293], [13.513, 0.386, 0.938], [1.97, 9.533, 7.755], [2.696, 8.611, 3.971], [10.414, 1.887, 6.103], [12.565, 8.097, 9.728], [7.483, 8.809, 7.795], [5.47, 9.736, 11.022]]}}, "structure_relaxed_by_dft": {"cubic_cell_side_angstrom": 14.15, "positions_angstrom": {"Ge": [[3.568, 7.884, 6.474], [10.689, 1.598, 3.659], [5.236, 2.005, 0.667], [8.863, 12.336, 10.299], [1.147, 1.51, 1.804], [7.775, 11.18, 8.384], [12.117, 0.43, 9.481], [5.715, 9.012, 6.159], [14.07, 8.512, 0.536], [4.198, 7.107, 2.886], [2.172, 2.223, 8.922], [6.96, 10.096, 13.342], [13.546, 7.458, 5.921], [9.368, 5.188, 11.961], [3.397, 11.037, 12.174], [0.558, 7.658, 8.116], [10.391, 2.002, 10.244]], "Si": [[7.781, 1.831, 12.05], [13.574, 6.778, 11.427], [3.501, 10.152, 0.322], [6.804, 2.254, 2.557], [1.585, 5.578, 8.75], [3.711, 0.322, 3.93], [12.149, 5.488, 3.828], [1.397, 13.254, 10.441], [5.653, 11.398, 5.714], [4.992, 4.396, 7.453], [6.441, 5.528, 4.71], [10.534, 8.27, 13.155]], "Te": [[8.904, 11.834, 12.81], [12.289, 13.645, 3.518], [4.195, 7.7, 0.329], [3.557, 13.667, 11.678], [13.853, 0.725, 11.404], [6.701, 7.981, 3.944], [8.801, 0.833, 1.892], [12.121, 3.427, 2.399], [6.579, 0.172, 13.506], [10.45, 7.189, 2.863], [12.845, 0.865, 7.022], [3.452, 12.04, 4.631], [7.436, 4.958, 6.965], [5.626, 11.24, 1.217], [3.794, 3.659, 13.407], [12.418, 9.801, 5.702], [4.793, 2.071, 8.26], [11.347, 12.084, 9.572], [7.797, 11.79, 4.458], [10.394, 4.454, 9.558], [5.491, 12.359, 8.009], [1.347, 3.897, 6.929], [1.446, 7.863, 12.419], [9.454, 12.226, 6.681], [1.605, 3.933, 0.99], [1.585, 13.832, 7.975], [8.427, 8.258, 0.483], [5.879, 1.377, 4.718], [7.698, 4.594, 2.707], [12.009, 6.153, 13.377], [11.842, 9.576, 3.023], [6.658, 3.972, 11.616], [0.414, 4.541, 10.724], [3.958, 4.892, 5.136], [11.741, 5.539, 6.295], [3.457, 0.143, 1.358], [8.074, 0.696, 9.687], [9.386, 7.859, 10.947], [12.15, 10.142, 13.556], [1.01, 10.805, 11.069], [10.193, 1.918, 12.845], [4.079, 6.196, 9.028], [0.299, 6.479, 3.636], [1.426, 1.341, 4.391], [1.391, 10.721, 1.475], [13.225, 0.011, 1.005], [2.305, 9.55, 8.112], [2.66, 8.8, 4.169], [10.297, 2.125, 6.157], [12.487, 7.993, 9.456], [7.523, 8.618, 7.989], [5.486, 9.78, 11.157]]}}, "run_times": ["a learned potential's quench at 0.5 K/ps in LAMMPS, 4 melts to a run, 4 runs (400 atoms): 3,989 to 4,137 s each on 4 vCPUs (Intel Xeon).", "a learned potential's quench of 6 small cells in LAMMPS (80 atoms): 245 s on 4 vCPUs (AMD EPYC).", "r²SCAN-D3 relaxation, 6 runs (80 to 81 atoms): 161 to 394 s each on 16 vCPUs (AMD EPYC, Intel Xeon).", "r²SCAN-D3 single point, 6 runs (80 to 81 atoms): 10 to 18 s each on 16 vCPUs (AMD EPYC, Intel Xeon).", "HSE06 single point, 6 runs (80 to 81 atoms): 30 to 99 s each on 16 vCPUs (AMD EPYC, Intel Xeon)."]}